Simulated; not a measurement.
{"material": "P-3m1 SrMg₂Bi₂(0001) on R-3 CaSnO₃(0001)", "family": "junctions of semiconductors and insulators", "design": {"substrate": "CaSnO3 R-3", "film": "SrMg2Bi2", "fit": 1}, "method": "One abrupt interface between two stoichiometric slabs in vacuum, at 0 K, with the film strained to the substrate. Indices are on the axes of each space group's standard setting. Each crystal was relaxed beforehand in r²SCAN+rVV10 in VASP. The learned potential PET-MAD ranked its faces and endings, and with D3 chose the arrangement, and but for magnetic metals and some other magnets set the film's thinning and inner displacements and each slab's far face, which DFT holds as they are. r²SCAN+rVV10 in our DFT code (PAW, 480 eV, dipole correction) relaxed up to 6 Å on each side of the interface, and the same atoms of each slab alone, for up to three pairs of endings. The values are those of the pair with the highest work of separation less the cost of its two cuts, which is the potential's less what the bare slabs gain in DFT. Band edges are those of the unstrained bulk crystals in HSE06, plus any spin–orbit shift, lined up by the atoms' potentials in each slab's middle, and followed to the interface along any field there. The spin–orbit shifts of SrMg₂Bi₂ are HSE06's own, on that build. They're how far the whole zone's edges move, against the mean potential, when the coupling is turned on. The spin–orbit shifts of CaSnO₃ are from r²SCAN in VASP.", "check_against_measurements": {"summary": "The valence offsets were compared with published measurements on 103 pairs, whatever face was measured, and the conduction offsets on 40, many of them derived from measured gaps. They were 0.91 and 0.93 eV off (root mean square). Half of the valence offsets were within 0.38 eV, but 19 missed by over 1 eV, and the worst by 3.9 eV. Sorted afterwards, those with a face that is said to be made neutral by a partly filled plane, or with a warning of a field, did no better than predicting no change, and those with a gap of over 6 eV were about 1.2 eV off. The work and the dipole are unchecked. About a fifth of the library was added after this comparison: most of its magnets, ordered alloys and semimetals, every crystal of over 24 atoms, and those with Pr, Nd or a noble gas.", "properties": {"valence offset": {"bar": "missed, with a mean error in a change of 0.92 eV, against a bar of 0.35 and 1.76 for predicting no change", "least_change_taken_as_resolved": "0.95 eV"}, "conduction offset": {"bar": "missed, with a mean error in a change of 0.70 eV, against a bar of 0.35 and 1.42 for predicting no change", "least_change_taken_as_resolved": "0.95 eV"}}}, "known_limit": "Our DFT code often warns that a k-mesh, which is shifted off Γ, lacks the crystal's symmetry. For 107 bulk crystals with that warning, the HSE06 gaps were within 0.1 eV of VASP's. Its effect on the slabs is untested.", "warnings": ["Nothing tests how far the two crystals would react in time, or whether this interface could be grown. Other faces, endings or oxygen contents can give very different values."], "caution": "Some of these results are doubtful; see the notes after them.", "substrate": {"formula": "CaSnO3", "space_group": "R-3", "lattice_lengths_A": [5.504, 5.504, 15.254], "face": "(0001)", "cells_in_the_ending": 1, "outer_planes_before_relaxing": "Ca, O₃ at 0.9 Å, Sn at 1.9 Å, Sn at 2.3 Å", "on_the_relaxed_bare_face": "each element's outermost atom lies at a depth of 0.0 Å for Ca, 0.6 Å for O and 1.6 Å for Sn", "hse06_gap_eV": 4.8, "r2scan_rvv10_gap_without_spin_orbit_coupling_eV": 3.74, "spin_orbit_coupling_included": true, "bare_ionisation_energy_eV": 5.33, "bare_electron_affinity_eV": 0.54}, "film": {"formula": "SrMg2Bi2", "space_group": "P-3m1", "lattice_lengths_A": [4.796, 4.796, 7.939], "face": "(0001)", "cells_in_the_ending": 1, "outer_planes_before_relaxing": "Mg, Bi at 1.0 Å, Sr at 3.0 Å", "on_the_relaxed_bare_face": "each element's outermost atom lies at a depth of 0.0 Å for Mg, 0.6 Å for Bi and 2.8 Å for Sr", "note": "The lattice lengths are the unstrained crystal's, and the bare levels the strained film's.", "hse06_gap_eV": 0.48, "r2scan_rvv10_gap_without_spin_orbit_coupling_eV": 1.14, "spin_orbit_coupling_included": true, "bare_ionisation_energy_eV": 3.33, "bare_electron_affinity_eV": 2.85}, "fit": "4 cells of SrMg₂Bi₂(0001) on 3 of CaSnO₃(0001), with [2-1-10] along [10-10], in 78.7 Å² and 180 atoms; the film is strained by −0.6% and −0.6% in the plane and +0.4% along its normal", "values": {"valence_offset_eV": null, "conduction_offset_eV": null, "work_of_separation_J_per_m2": 1.07, "shortest_distance_across_A": 2.01, "interface_dipole_eV": null, "alignment": null}, "standard_errors": {"valence_offset_eV": null, "conduction_offset_eV": null, "interface_dipole_eV": null}, "definitions": {"valence_offset_eV": "The film's valence edge less the substrate's.", "conduction_offset_eV": "The film's conduction edge less the substrate's.", "work_of_separation_J_per_m2": "The energy to part the interface into two relaxed slabs, with the film still strained.", "shortest_distance_across_A": "The shortest distance between an atom of the substrate and one of the film.", "interface_dipole_eV": "How far joining raises the film's levels against the substrate's, from where a common vacuum level puts them.", "standard_errors": "Rough allowances for tied endings, a field in a slab, charge in r²SCAN's bands or a semimetal's gap on the k-mesh. They aren't statistical, and leave out the method's own error."}, "search": ["the learned potential PET-MAD, with D3's dispersion, relaxed 32 placings, and has a work of separation of 1.16 J/m² for this one", "CaSnO₃ ends, before relaxing and in one cell of its face, in Ca, O₃ at 0.9 Å, Sn at 1.9 Å, Sn at 2.3 Å", "SrMg₂Bi₂ ends, before relaxing and in one cell of its face, in Mg, Bi at 1.0 Å, Sr at 3.0 Å"], "other_endings": [], "bonding": "shortest distance across 2.01 Å (Mg–O, the film's atom first); contacts within 1.17 times their covalent radii and 0.7 Å of both atoms' shortest: Mg–O 6.4 per nm² at 2.01–2.11 Å, Bi–Ca 8.9 per nm² at 3.28–3.60 Å", "structure": {"cell_A": [[0.0, 9.532, 0.0], [-8.255, -4.766, 0.0], [0.0, 0.0, 56.0]], "symbols": "Ca O O O Sn Sn O O O Ca Ca O O O Sn Sn O O O Ca Ca O O O Sn Sn O O O Ca Ca O O O Sn Sn O O O Ca Ca O O O Sn Sn O O O Ca Ca O O O Sn Sn O O O Ca Ca O O O Sn Sn O O O Ca Ca O O O Sn Sn O O O Ca Ca O O O Sn Sn O O O Ca Ca O O O Sn Sn O O O Ca Ca O O O Sn Sn O O O Ca Ca O O O Sn Sn O O O Ca Mg Bi Sr Bi Mg Mg Bi Sr Bi Mg Mg Bi Sr Bi Mg Mg Bi Sr Bi Mg Mg Bi Sr Bi Mg Mg Bi Sr Bi Mg Mg Bi Sr Bi Mg Mg Bi Sr Bi Mg Mg Bi Sr Bi Mg Mg Bi Sr Bi Mg Mg Bi Sr Bi Mg Mg Bi Sr Bi Mg", "substrate_atoms": 120, "positions_from_the_learned_potential_A": [[-5.5, -0.0, 6.87], [-4.43, 1.77, 7.54], [-2.07, 0.04, 7.54], [-1.75, 2.96, 7.54], [-5.5, 3.18, 8.56], [-2.75, 1.59, 8.78], [-3.85, 3.0, 9.85], [-6.18, 4.7, 9.85], [-6.48, 1.83, 9.85], [-5.5, -0.0, 10.8], [-5.5, 3.18, 11.68], [-1.63, 0.17, 12.61], [-2.09, 3.27, 12.61], [-4.54, 1.32, 12.61], [-2.75, 1.59, 13.59], [-5.5, 0.0, 13.97], [-1.12, 1.42, 14.94], [-3.42, 3.08, 14.94], [-3.71, 0.26, 14.94], [-5.5, 3.18, 15.88], [-2.75, 1.59, 16.76], [-7.13, 3.35, 17.7], [-4.84, 1.68, 17.7], [-4.54, 4.5, 17.7], [-2.75, 4.77, 18.67], [-5.5, 3.18, 19.05], [-6.63, 4.6, 20.03], [-6.17, 1.5, 20.03], [-3.71, 3.44, 20.03], [-2.77, 1.57, 20.89], [-5.5, 0.0, 21.91], [-4.34, 1.8, 22.82], [-2.06, 0.08, 22.68], [-1.85, 3.14, 23.04], [-5.49, 3.1, 23.99], [-2.7, 1.52, 24.08], [-3.83, 2.76, 25.34], [-6.14, 4.78, 25.26], [-6.39, 1.62, 25.03], [-2.72, 4.67, 24.97], [-8.25, 4.77, 6.87], [-7.18, -3.0, 7.54], [-4.82, 4.81, 7.54], [-4.5, -1.81, 7.54], [-8.25, -1.59, 8.56], [-5.5, 6.35, 8.78], [-6.6, -1.76, 9.85], [-0.67, 4.7, 9.85], [-0.98, 1.83, 9.85], [-8.25, 4.76, 10.8], [-0.0, 3.18, 11.68], [-4.38, 4.94, 12.61], [-4.84, -1.5, 12.61], [-7.29, -3.44, 12.61], [-5.5, -3.18, 13.59], [-8.26, -4.77, 13.97], [-3.88, 6.18, 14.94], [-6.17, -1.68, 14.94], [-6.47, 5.03, 14.94], [-0.0, 3.18, 15.88], [-5.5, -3.18, 16.76], [-1.63, 3.35, 17.7], [-7.59, -3.08, 17.7], [-7.29, -0.26, 17.7], [-5.5, -0.0, 18.67], [-8.26, -1.59, 19.05], [-1.12, 4.6, 20.03], [-0.67, 1.5, 20.03], [-6.47, -1.32, 20.03], [-5.52, -3.14, 20.85], [-8.22, 4.76, 21.82], [-7.09, -3.03, 22.74], [-4.59, 4.75, 23.12], [-4.46, -1.95, 22.68], [-8.18, -1.61, 23.86], [-5.49, -3.16, 24.06], [-6.44, -1.64, 24.92], [-0.5, 4.71, 25.28], [-0.88, 1.69, 24.97], [-5.37, -0.11, 26.12], [-2.75, 4.77, 6.87], [-1.68, 6.53, 7.54], [-7.57, 0.04, 7.54], [-7.26, 2.96, 7.54], [-2.75, 7.94, 8.56], [-8.25, 1.59, 8.78], [-1.1, 7.77, 9.85], [-3.42, -0.07, 9.85], [-3.73, 6.6, 9.85], [-2.75, 4.76, 10.8], [-2.75, -1.59, 11.68], [-7.13, 0.17, 12.61], [-7.59, 3.27, 12.61], [-1.79, 6.09, 12.61], [-0.0, 6.36, 13.59], [-2.75, 4.77, 13.97], [-6.63, 1.42, 14.94], [-0.67, 7.85, 14.94], [-0.96, 5.03, 14.94], [-2.75, -1.59, 15.88], [-0.0, 6.36, 16.76], [-4.38, -1.42, 17.7], [-2.09, 6.45, 17.7], [-1.79, -0.26, 17.7], [-0.0, -0.0, 18.67], [-2.75, -1.59, 19.05], [-3.88, -0.17, 20.03], [-3.42, 6.26, 20.03], [-0.96, 8.21, 20.03], [-8.24, 1.57, 20.93], [-2.76, 4.76, 21.72], [-1.67, 6.39, 22.94], [-7.64, 0.08, 22.78], [-7.27, 2.98, 22.9], [-2.73, 7.95, 23.71], [-8.19, 1.58, 24.15], [-1.14, 7.72, 25.2], [-3.44, -0.14, 24.97], [-3.74, 6.69, 25.17], [-0.16, 0.06, 26.28], [-2.71, 4.91, 49.13], [-4.08, -2.24, 48.54], [-5.45, 4.91, 46.4], [-2.71, 4.91, 44.36], [-4.08, -2.24, 43.39], [-2.71, 4.91, 41.4], [-4.08, -2.24, 40.43], [-5.46, 4.91, 38.41], [-2.71, 4.91, 36.38], [-4.08, -2.24, 35.41], [-2.71, 4.91, 33.43], [-4.08, -2.24, 32.46], [-5.52, 4.91, 30.52], [-2.8, 5.0, 28.38], [-2.6, 7.45, 26.67], [-2.71, 0.14, 49.13], [-4.08, 2.52, 48.54], [-5.45, 0.14, 46.4], [-2.71, 0.14, 44.36], [-4.08, 2.53, 43.39], [-2.71, 0.15, 41.4], [-4.08, 2.53, 40.43], [-5.46, 0.14, 38.41], [-2.71, 0.14, 36.38], [-4.08, 2.53, 35.41], [-2.71, 0.15, 33.43], [-4.08, 2.53, 32.46], [-5.47, 0.15, 30.36], [-2.69, 0.1, 28.48], [-3.85, 2.46, 27.37], [-6.84, 2.53, 49.13], [-8.21, -4.63, 48.54], [-1.33, 7.29, 46.4], [-6.83, 2.53, 44.36], [-8.21, -4.62, 43.39], [-6.84, 2.53, 41.4], [-8.21, -4.62, 40.43], [-1.33, 7.29, 38.41], [-6.83, 2.53, 36.38], [-8.21, -4.62, 35.41], [-6.84, 2.53, 33.43], [-8.21, -4.62, 32.46], [-1.24, 7.33, 30.37], [-6.73, 2.53, 28.31], [-5.48, 5.13, 27.12], [-6.84, -2.24, 49.13], [-8.21, 0.14, 48.54], [-1.33, 2.53, 46.4], [-6.83, -2.24, 44.36], [-8.21, 0.14, 43.39], [-6.84, -2.24, 41.4], [-8.21, 0.14, 40.43], [-1.33, 2.53, 38.41], [-6.83, -2.24, 36.38], [-8.21, 0.14, 35.41], [-6.84, -2.24, 33.43], [-8.21, 0.14, 32.46], [-1.31, 2.48, 30.37], [-6.83, -2.25, 28.45], [-0.14, 4.69, 27.28]], "relaxed_positions_A": [[-5.5, -0.0, 6.87], [-4.43, 1.77, 7.54], [-2.07, 0.04, 7.54], [-1.75, 2.96, 7.54], [-5.5, 3.18, 8.56], [-2.75, 1.59, 8.78], [-3.85, 3.0, 9.85], [-6.18, 4.7, 9.85], [-6.48, 1.83, 9.85], [-5.5, -0.0, 10.8], [-5.5, 3.18, 11.68], [-1.63, 0.17, 12.61], [-2.09, 3.27, 12.61], [-4.54, 1.32, 12.61], [-2.75, 1.59, 13.59], [-5.5, 0.0, 13.97], [-1.12, 1.42, 14.94], [-3.42, 3.08, 14.94], [-3.71, 0.26, 14.94], [-5.5, 3.18, 15.88], [-2.75, 1.59, 16.76], [-7.13, 3.35, 17.7], [-4.84, 1.68, 17.7], [-4.54, 4.5, 17.7], [-2.75, 4.77, 18.67], [-5.5, 3.18, 19.05], [-6.63, 4.6, 20.03], [-6.17, 1.5, 20.03], [-3.71, 3.44, 20.03], [-2.78, 1.57, 20.94], [-5.5, -0.01, 21.97], [-4.33, 1.82, 22.79], [-2.07, 0.08, 22.67], [-1.85, 3.13, 23.02], [-5.49, 3.1, 23.97], [-2.7, 1.51, 24.09], [-3.83, 2.76, 25.32], [-6.12, 4.77, 25.24], [-6.36, 1.59, 24.96], [-2.72, 4.67, 24.97], [-8.25, 4.77, 6.87], [-7.18, -3.0, 7.54], [-4.82, 4.81, 7.54], [-4.5, -1.81, 7.54], [-8.25, -1.59, 8.56], [-5.5, 6.35, 8.78], [-6.6, -1.76, 9.85], [-0.67, 4.7, 9.85], [-0.98, 1.83, 9.85], [-8.25, 4.76, 10.8], [0.0, 3.18, 11.68], [-4.38, 4.94, 12.61], [-4.84, -1.5, 12.61], [-7.29, -3.44, 12.61], [-5.5, -3.18, 13.59], [-8.26, -4.77, 13.97], [-3.88, 6.18, 14.94], [-6.17, -1.68, 14.94], [-6.47, 5.03, 14.94], [0.0, 3.18, 15.88], [-5.5, -3.18, 16.76], [-1.63, 3.35, 17.7], [-7.59, -3.08, 17.7], [-7.29, -0.26, 17.7], [-5.5, 0.0, 18.67], [-8.26, -1.59, 19.05], [-1.12, 4.6, 20.03], [-0.67, 1.5, 20.03], [-6.47, -1.32, 20.03], [-5.52, -3.14, 20.9], [-8.22, 4.77, 21.85], [-7.08, -3.03, 22.72], [-4.6, 4.75, 23.08], [-4.45, -1.97, 22.65], [-8.18, -1.61, 23.85], [-5.48, -3.16, 24.07], [-6.42, -1.6, 24.86], [-0.51, 4.7, 25.26], [-0.87, 1.69, 24.95], [-5.39, -0.11, 26.17], [-2.75, 4.77, 6.87], [-1.68, 6.53, 7.54], [-7.57, 0.04, 7.54], [-7.26, 2.96, 7.54], [-2.75, 7.94, 8.56], [-8.25, 1.59, 8.78], [-1.1, 7.77, 9.85], [-3.42, -0.07, 9.85], [-3.73, 6.6, 9.85], [-2.75, 4.76, 10.8], [-2.75, -1.59, 11.68], [-7.13, 0.17, 12.61], [-7.59, 3.27, 12.61], [-1.79, 6.09, 12.61], [0.0, 6.36, 13.59], [-2.75, 4.77, 13.97], [-6.63, 1.42, 14.94], [-0.67, 7.85, 14.94], [-0.96, 5.03, 14.94], [-2.75, -1.59, 15.88], [0.0, 6.36, 16.76], [-4.38, -1.42, 17.7], [-2.09, 6.45, 17.7], [-1.79, -0.26, 17.7], [0.0, 0.0, 18.67], [-2.75, -1.59, 19.05], [-3.88, -0.17, 20.03], [-3.42, 6.26, 20.03], [-0.96, 8.21, 20.03], [-8.23, 1.58, 20.98], [-2.76, 4.77, 21.74], [-1.65, 6.41, 22.9], [-7.66, 0.08, 22.75], [-7.27, 2.97, 22.87], [-2.73, 7.95, 23.7], [-8.19, 1.59, 24.16], [-1.15, 7.73, 25.17], [-3.49, -0.15, 24.92], [-3.72, 6.68, 25.14], [-0.18, 0.1, 26.34], [-2.72, 4.88, 49.13], [-4.09, -2.27, 48.54], [-5.46, 4.88, 46.4], [-2.71, 4.89, 44.36], [-4.09, -2.26, 43.39], [-2.72, 4.89, 41.4], [-4.09, -2.26, 40.44], [-5.47, 4.89, 38.41], [-2.71, 4.89, 36.39], [-4.09, -2.26, 35.42], [-2.72, 4.89, 33.43], [-4.09, -2.26, 32.46], [-5.53, 4.89, 30.56], [-2.81, 4.99, 28.35], [-2.6, 7.43, 26.67], [-2.72, 0.12, 49.13], [-4.09, 2.5, 48.54], [-5.46, 0.12, 46.4], [-2.71, 0.12, 44.36], [-4.09, 2.5, 43.39], [-2.72, 0.12, 41.4], [-4.09, 2.5, 40.44], [-5.47, 0.12, 38.41], [-2.71, 0.12, 36.39], [-4.09, 2.5, 35.42], [-2.72, 0.12, 33.43], [-4.09, 2.5, 32.46], [-5.47, 0.09, 30.37], [-2.71, 0.1, 28.42], [-3.85, 2.47, 27.37], [-6.84, 2.5, 49.13], [-8.22, -4.65, 48.54], [-1.33, 7.27, 46.4], [-6.84, 2.5, 44.36], [-8.22, -4.65, 43.39], [-6.84, 2.5, 41.4], [-8.22, -4.65, 40.44], [-1.34, 7.27, 38.41], [-6.84, 2.5, 36.39], [-8.22, -4.65, 35.42], [-6.84, 2.5, 33.43], [-8.22, -4.65, 32.46], [-1.28, 7.32, 30.41], [-6.78, 2.48, 28.24], [-5.5, 5.07, 27.13], [-6.84, -2.26, 49.13], [-8.22, 0.12, 48.54], [-1.33, 2.5, 46.4], [-6.84, -2.26, 44.36], [-8.22, 0.12, 43.39], [-6.84, -2.26, 41.4], [-8.22, 0.12, 40.44], [-1.34, 2.5, 38.41], [-6.84, -2.26, 36.39], [-8.22, 0.12, 35.42], [-6.84, -2.26, 33.43], [-8.22, 0.12, 32.46], [-1.31, 2.46, 30.39], [-6.86, -2.29, 28.36], [-0.16, 4.65, 27.27]], "largest_force_eV_per_A": 0.018}, "notes_on_the_results": {"warnings": ["The slab of CaSnO₃ carries a field. The values are less sure for that.", "The joined cell has rearranged, moving an atom of Mg in SrMg₂Bi₂ by 2.7 Å, and another search could end elsewhere.", "The comparison with measurements had no search of the whole zone, and took every spin–orbit shift from r²SCAN, so it doesn't test how the edges of SrMg₂Bi₂ are found here."], "why_null": "Values of valence_offset_eV, conduction_offset_eV, interface_dipole_eV and alignment that aren't known to be sound are left out."}, "run_times": ["structure search with the learned potential PET-MAD and D3 (180 atoms): 376 s on 16 vCPUs (AMD EPYC).", "r²SCAN+rVV10 potentials and edges of a bulk crystal in our DFT code, 2 runs (5 to 10 atoms): 5 to 6 s each on 16 vCPUs (AMD EPYC).", "HSE06 band edges of a bulk crystal in our DFT code, 2 runs (5 to 10 atoms): 10 to 25 s each on 16 vCPUs (AMD EPYC, Intel Xeon).", "r²SCAN+rVV10 relaxation of a slab in our DFT code (180 atoms): 5,835 s on 16 vCPUs (Intel Xeon).", "r²SCAN+rVV10 single point of a slab in our DFT code (180 atoms): 1,322 s on 60 vCPUs (Intel Xeon).", "r²SCAN+rVV10 relaxation of a slab in our DFT code, 2 runs (60 to 120 atoms): 63 to 173 s each on 16 vCPUs (Intel Xeon).", "r²SCAN+rVV10 single point of a slab in our DFT code, 2 runs (60 to 120 atoms): 74 to 86 s each on 16 vCPUs (AMD EPYC, Intel Xeon).", "HSE06 band edges of CaSnO₃, at listed points and over the zone, in our DFT code (10 atoms): 15 s on 16 vCPUs (AMD EPYC).", "HSE06 band edges of SrMg₂Bi₂, at listed points and over the zone, in our DFT code (5 atoms): 22 s on 16 vCPUs (Intel Xeon).", "HSE06 band edges of SrMg₂Bi₂ over the zone, without and with spin–orbit coupling, each started from r²SCAN, in our DFT code (5 atoms): 219 s on 16 vCPUs (Intel Xeon)."]}